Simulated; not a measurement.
{"formula": "Sr5Cr2N7", "space_group": "P-1", "property": "orbital make-up of the electronic states", "method": {"name": "r²SCAN, with Löwdin's projections of the states", "program": "our DFT code", "known_error": "In our tests on 61 crystals, our DFT code and VASP agreed within 0.05 eV on a centre and 1 point on a share nine times in ten, but another choice of orbitals often changes a share by 10 to 60% of itself, and typically moves a centre by 0.1 eV, or by 0.3 for an early metal's d and 0.7 for a metal's p."}, "notes": ["Our DFT code projects the states on free atoms' orbitals, made orthogonal by Löwdin's method, and our own script averages over energy, so counts and shares are approximate.", "A shell's centre is the mean energy of the middle 80% of its filled states, over all its element's atoms, and its marks are the means around their 10% and 90% points. Its count includes its share of the bonds, so a formally empty shell has one too.", "What a shell has below the lowest energy that is counted, as in the 2s bands of N, O and F, is left out, so its count can be short.", "Energies are from the valence-band top, and states are counted down to −12 eV. A shell may have gaps between its marks, so its centre is a mean and needn't be a level. Weight in a distant band can pull a mark far out, and the centre too.", "The shares of the highest filled and the lowest empty state are means over any states that are degenerate with them. Those within 0.3 eV can differ, since a flatter band nearby can outweigh that state.", "The rest of the states lies in shells that aren't named, such as most elements' outer s, or in no orbital, as between the atoms. Most metals' empty p shells aren't projected on, so their neighbours' counts and shares take in part of that weight.", "The empty d shell of Sr is projected on for the shares, and not for the counts.", "The d shell of Sr is wide enough to take in part of the neighbours' states, so its weight in the filled states can be too high.", "The remaining notes are on the crystal's structure and ground state.", "The gap in r²SCAN is typically 20 to 30% too narrow, by our tests."], "values": {"filled_shells": {"Cr 3d": {"electrons_per_atom": 4.3, "centre_eV": -3.8, "lower_mark_eV": -4.6, "upper_mark_eV": -1.9}, "N 2p": {"electrons_per_atom": 4.3, "centre_eV": -2.78, "lower_mark_eV": -4.2, "upper_mark_eV": -1.2}}, "shares_within_0.3_eV_of_the_valence_band_top_percent": {"Cr 3d": 63, "N 2p": 20, "Sr 4d": 10, "the rest": 7}, "shares_within_0.3_eV_of_the_conduction_band_bottom_percent": {"Cr 3d": 49, "Sr 4d": 25, "N 2p": 19, "the rest": 7}, "shares_of_the_highest_filled_state_percent": {"Cr 3d": 61, "N 2p": 22, "Sr 4d": 10, "the rest": 7}, "shares_of_the_lowest_empty_state_percent": {"Cr 3d": 52, "Sr 4d": 28, "N 2p": 16, "the rest": 4}}, "structure": {"cell": {"a": 6.292, "b": 8.905, "c": 9.024, "alpha": 65.31, "beta": 82.45, "gamma": 90.24}, "sites": [["Sr", "2i", 0.0954, 0.2131, 0.4173], ["Sr", "2i", 0.2118, 0.413, 0.6521], ["Sr", "2i", 0.228, 0.0112, 0.078], ["Sr", "2i", 0.3552, 0.5866, 0.165], ["Sr", "2i", 0.3864, 0.8415, 0.7327], ["Cr", "2i", 0.0731, 0.3656, 0.0237], ["Cr", "2i", 0.3812, 0.7847, 0.406], ["N", "2i", 0.0591, 0.558, 0.8302], ["N", "2i", 0.0797, 0.7924, 0.9798], ["N", "2i", 0.161, 0.673, 0.3948], ["N", "2i", 0.273, 0.9474, 0.4441], ["N", "2i", 0.3236, 0.3101, 0.0724], ["N", "2i", 0.4491, 0.1435, 0.782], ["N", "2i", 0.4793, 0.3375, 0.4348]], "relaxed_in": "r²SCAN", "starting_structure": "a guess, made by putting other elements into another crystal's structure, and relaxing or resizing it with learned potentials"}, "ground_state": {"method": "r²SCAN", "program": "our DFT code", "energy_above_hull_meV_per_atom": 0, "magnetic_order": "none"}, "run_times": {"this_property": ["Our DFT code, r²SCAN single point with density of states, 2 runs (28 atoms, 36 k-points, 441-point k-mesh for the density of states): 1.9 to 2.2 min each on 16 vCPUs (AMD EPYC).", "Of these, the runs added for the analysis of the shells (methods run: r²SCAN) used 36 vCPU-minutes.", "Of these, the runs added for the analysis of the band edges (methods run: r²SCAN) used 31 vCPU-minutes.", "A calculation may also rest on runs that weren't added for it."]}}